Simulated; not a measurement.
{"formula": "Fr3PaS4", "space_group": "Cmmm", "property": "Bader charges", "method": {"name": "r²SCAN+rVV10, with Bader's analysis of the density", "program": "our DFT code", "known_error": "In our tests on over 100 crystals, our DFT code's and VASP's mean charges of an element differed by 0.01 e in the median, and by about 0.3 e at most, in perchlorates, where our DFT code's match a calculation with all the electrons."}, "notes": ["Sites are numbered by element in the order of the structure's list, and are given only where an element's atoms differ by 0.05 e or more.", "A Bader charge is not an oxidation state: in a salt it's usually smaller, and in an alloy it also counts how the atoms share the space.", "Our own script averages the atoms' charges, and gives any maximum of the density on a bond between two like atoms of a non-metal or metalloid to those atoms.", "The values leave out spin–orbit coupling.", "The remaining notes are on the crystal's structure and ground state.", "Nearly all the compounds of Fr from which the hull is built are copies of like elements' compounds, so a missing competing phase is likelier than usual.", "Few compounds of Pa have been made, so a missing competing phase is likelier than usual.", "The gap in r²SCAN+rVV10 is typically 20 to 30% too narrow, by our tests.", "With spin–orbit coupling a gap in r²SCAN+rVV10 is usually too narrow, so it needn't be nearer the real one than the gap without."], "values": {"mean_charges_e": {"Fr": 0.8, "Pa": 2.34, "S": -1.19}, "charges_of_unlike_sites_e": {"S1": -1.23, "S2": -1.14}, "mean_basin_volumes_Å3": {"Fr": 44.3, "Pa": 19.8, "S": 34.5}}, "structure": {"cell": {"a": 9.712, "b": 14.039, "c": 4.286}, "sites": [["Fr", "2a", 0, 0, 0], ["Fr", "4f", 0.25, 0.25, 0.5], ["Pa", "2b", 0.5, 0, 0], ["S", "4h", 0.3152, 0, 0.5], ["S", "4i", 0, 0.3203, 0]], "relaxed_in": "r²SCAN+rVV10", "starting_structure": "a guess, made by putting other elements into another crystal's structure, with its cell estimated from like compounds, by learned potentials and a fit to DFT's volumes"}, "ground_state": {"method": "r²SCAN+rVV10", "program": "our DFT code", "energy_above_hull_meV_per_atom": 0, "magnetic_order": "none"}, "run_times": {"this_property": ["Our DFT code, r²SCAN+rVV10 single point with Bader charges (8 atoms, 144 k-points): 52 s on 4 vCPUs (Intel Xeon)."]}}